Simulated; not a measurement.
{"property": "segregation of a dopant, solute or vacancy to a planar fault", "host": "MoSi2", "host_structure": "C11b", "fault": "stacking fault on (1 1 0), with a shift of 1/4[1 -1 1]", "guest": "As on a site of Si", "series": ["Guests on sites of Si at the stacking fault on (1 1 0), with a shift of 1/4[1 -1 1] in C11b MoSi2"], "definition": "A segregation energy is that of the cell with the guest at a site, less that with it at the reference, 12.4 Å from the fault's middle. A negative one means that the fault binds the guest.", "method": "r²SCAN, with plane waves and PAW, in a fixed periodic cell of 132 sites, in which the faults lie 25 Å apart and the guest 9.0 Å from its images. The learned potential PET-MAD, which knows no charge, relaxed 15 starts, with the guest or its neighbours pushed off each site. r²SCAN relaxed every atom, from each ideal site, keeping each start's symmetry. The plane waves faded out smoothly about a cutoff of 450 eV, with Gaussian smearing of 0.2 eV, and energies are taken to zero width. It was relaxed on 3×3×1 k-points, and its energy is on 8×8×2. The DFT code's search for lower electronic states ran on each final structure, on the coarser mesh, and included magnetic ones. PBEsol and RPBE repeated the main sites as single points on r²SCAN's structures, at 300 and 300 eV. The structures were scaled by 0.998 for PBEsol and 1.010 for RPBE, which brings the pure host to that functional's own volume. There is no spin–orbit coupling, and no vibration or temperature. Neighbours are listed out to 3.14 Å, or to 1.22 times the nearest one's distance if that is more.", "known_errors": "These segregation energies haven't been checked against measurements. Wider or longer cells, or denser k-meshes, moved the energies of ten substitutional solutes in nonmagnetic elemental metals by 0.005 eV (5%) on average, and at most by 0.02. Larger cells weren't tried in compounds. A search with three times the starts and no symmetry changed one of 13 cases drawn at random, none of them an interstitial, by over 0.01 eV. That was Ni in TiN, by 0.06, which can leave its site in several directions. A metal's expansion is an estimate, corrected by the finer mesh's stress and a guessed stiffness, and can differ by 0.05 Å from its relaxed structure's.", "segregation_energy_on_the_site_nearest_the_fault's_middle_eV": {"r2SCAN": 0.256, "PBEsol": 0.239, "RPBE": 0.237}, "agreement": "The methods agree on the sign. They span 0.019, or 8% of their mean size.", "lowest_site_near_the_fault": {"height_ang": -5.62, "segregation_energy_eV": {"r2SCAN": 0.046, "PBEsol": 0.041, "RPBE": 0.035}}, "sites": [{"height_ang": -1.11, "segregation_energy_eV": {"r2SCAN": 0.256, "PBEsol": 0.239, "RPBE": 0.237}, "r2SCAN": {"without_the_guest": {"neighbours_ang": "1 Si at 2.566, 1 Mo at 2.573, 1 Si at 2.577, 2 Mo at 2.596, 1 Si at 2.603, 1 Mo at 2.606, 2 Si at 2.627, 1 Mo at 2.630", "bader_charge_e": -0.08}, "neighbours_ang": "1 Mo at 2.569, 2 Mo at 2.597, 1 Mo at 2.603, 1 Si at 2.626, 1 Mo at 2.638, 1 Si at 2.642, 1 Si at 2.671, 2 Si at 2.685", "move_off_the_site_ang": 0.01, "bader_charge_e": -0.55, "segregation_on_the_coarser_mesh_eV": 0.252}}, {"height_ang": -3.36, "segregation_energy_eV": {"r2SCAN": 0.082, "PBEsol": 0.075, "RPBE": 0.069}, "r2SCAN": {"without_the_guest": {"neighbours_ang": "1 Si at 2.572, 2 Mo at 2.595, 1 Mo at 2.601, 1 Si at 2.603, 1 Mo at 2.607, 1 Mo at 2.623, 1 Si at 2.624, 1 Si at 2.629, 1 Si at 2.635", "bader_charge_e": -0.08}, "neighbours_ang": "1 Mo at 2.591, 2 Mo at 2.600, 1 Mo at 2.606, 1 Mo at 2.628, 1 Si at 2.635, 2 Si at 2.678, 1 Si at 2.685, 1 Si at 2.692", "move_off_the_site_ang": 0.0, "bader_charge_e": -0.54, "segregation_on_the_coarser_mesh_eV": 0.077}}, {"height_ang": -5.62, "segregation_energy_eV": {"r2SCAN": 0.046, "PBEsol": 0.041, "RPBE": 0.035}, "r2SCAN": {"without_the_guest": {"neighbours_ang": "1 Si at 2.570, 3 Mo at 2.602, 1 Mo at 2.612, 1 Mo at 2.624, 4 Si at 2.630", "bader_charge_e": -0.07}, "neighbours_ang": "1 Mo at 2.595, 2 Mo at 2.601, 1 Mo at 2.609, 1 Si at 2.630, 1 Mo at 2.632, 4 Si at 2.688", "move_off_the_site_ang": 0.0, "bader_charge_e": -0.53, "segregation_on_the_coarser_mesh_eV": 0.042}}, {"height_ang": -10.15, "segregation_energy_eV": {"r2SCAN": 0.005}, "r2SCAN": {"without_the_guest": {"neighbours_ang": "1 Si at 2.575, 4 Mo at 2.605, 1 Mo at 2.622, 4 Si at 2.628", "bader_charge_e": -0.08}, "neighbours_ang": "4 Mo at 2.602, 1 Mo at 2.629, 1 Si at 2.634, 2 Si at 2.683, 2 Si at 2.689", "move_off_the_site_ang": 0.0, "bader_charge_e": -0.54, "segregation_on_the_coarser_mesh_eV": 0.004}}, {"height_ang": -12.41, "role": "the reference", "stands_at_eV": 0.0, "r2SCAN": {"without_the_guest": {"neighbours_ang": "1 Si at 2.575, 4 Mo at 2.605, 1 Mo at 2.622, 4 Si at 2.628", "bader_charge_e": -0.08}, "neighbours_ang": "4 Mo at 2.602, 1 Mo at 2.629, 1 Si at 2.634, 2 Si at 2.683, 2 Si at 2.689", "move_off_the_site_ang": 0.0, "bader_charge_e": -0.54}}], "relaxation_volume_at_the_reference_from_the_cell's_pressure_r2SCAN_ang3": 2.8, "clean_fault_r2SCAN": {"energy_mJ_per_m2": 323, "expansion_along_the_normal_ang": -0.08, "volume_for_each_site_ang3": 13.32}, "perfect_crystal_r2SCAN": {"space_group": "I4/mmm (139)", "unstrained_cell_to_which_the_indices_refer": {"a_ang": 3.202, "b_ang": 3.202, "c_ang": 7.818, "alpha": 90.0, "beta": 90.0, "gamma": 90.0}, "bulk_modulus_at_fixed_shape_and_sites_GPa": 222}, "structures_r2SCAN": {"about": "The atoms are those nearest the guest, in Å from it, with z along the fault's normal.", "cell_ang": [[9.035, 0.0, 0.0], [4.496, 7.837, 0.0], [-2.259, 0.0, 24.824]], "at_a_height_of_-1.11_ang": ["As 0.000 0.000 0.000", "Mo -0.027 1.318 2.205", "Mo 2.235 1.319 0.000", "Mo -0.014 -2.599 -0.006", "Mo -1.152 -0.642 -2.244", "Si 2.272 -1.317 -0.005", "Mo -2.284 1.319 -0.001", "Si -0.037 -1.325 2.285", "Si 1.135 0.683 -2.319", "Si -2.344 -1.307 -0.013", "Si -0.055 2.685 0.001", "Si 2.262 0.005 2.227", "Si -2.276 0.005 2.227", "Si 1.101 -1.963 -2.270", "Si -1.179 1.974 -2.271", "Mo 2.234 -2.597 2.214", "Si 2.214 2.630 2.220", "Mo 3.363 -0.636 -2.245", "Mo -2.271 -2.600 2.209", "Si -1.129 -3.247 -2.262", "Mo 1.098 3.274 -2.241", "Si -3.396 0.671 -2.262", "Si -2.308 2.630 2.217", "Si 3.348 1.969 -2.263", "Si 4.504 0.019 -0.005", "Si 2.248 -3.912 -0.005", "Si -2.245 -3.917 -0.004", "Si -0.042 0.002 -4.537", "Si -3.425 -1.954 -2.270", "Mo 1.109 -0.642 4.459"], "at_the_reference": ["As 0.000 0.000 0.000", "Mo -1.113 -0.645 2.262", "Mo -1.113 -0.645 -2.261", "Mo 0.020 -2.602 0.000", "Mo -2.247 1.312 0.000", "Mo 2.275 1.318 0.000", "Si -2.280 -1.320 0.000", "Si 0.011 2.683 0.000", "Si 2.332 -1.326 0.000", "Si 1.173 0.679 -2.322", "Si 1.173 0.679 2.322", "Si -1.140 1.969 2.279", "Si -1.140 1.969 -2.279", "Si 1.140 -1.969 2.279", "Si 1.140 -1.969 -2.279", "Si -1.094 -3.250 2.270", "Si -1.094 -3.250 -2.269", "Si -3.363 0.668 2.270", "Si -3.363 0.668 -2.270", "Mo 1.134 3.270 2.263", "Mo 1.134 3.270 -2.263", "Mo 3.401 -0.644 2.263", "Mo 3.401 -0.644 -2.263", "Si 2.257 3.907 0.000", "Si 4.512 0.013 0.000", "Si 3.386 1.961 2.264", "Si 3.386 1.961 -2.264", "Si -3.383 -1.960 2.275", "Si -3.384 -1.960 -2.275", "Si -0.003 -0.002 4.539"]}, "run_times": ["r²SCAN relaxation of the perfect crystal, in the DFT code (3 atoms): 56 s on 8 vCPUs (AMD EPYC).", "a search of a boundary's structures on the learned potential PET-MAD (33 atoms): 34 s on 16 vCPUs (Intel Xeon).", "r²SCAN relaxation of a fault, with single points of it and of the perfect crystal, in the DFT code (33 atoms): 749 s on 16 vCPUs (AMD EPYC).", "a search of a guest's sites and forms on the learned potential PET-MAD (132 atoms): 46 s on 16 vCPUs (AMD EPYC).", "r²SCAN runs of the wide cell without a guest, in the DFT code, 2 runs (132 atoms): 112 to 306 s each on 16 vCPUs (AMD EPYC).", "r²SCAN relaxation and single point of a guest at one site, in the DFT code, 5 runs (132 atoms): 873 to 1,226 s each on 16 vCPUs (AMD EPYC, Intel Xeon 6975P-C).", "PBEsol search for the perfect crystal's volume, in the DFT code (3 atoms): 12 s on 8 vCPUs (AMD EPYC).", "PBEsol single points on r²SCAN's structures, in the DFT code, 4 runs (132 atoms): 283 to 457 s each on 16 vCPUs (AMD EPYC, Intel Xeon, Intel Xeon 6975P-C).", "RPBE search for the perfect crystal's volume, in the DFT code (3 atoms): 15 s on 8 vCPUs (AMD EPYC).", "RPBE single points on r²SCAN's structures, in the DFT code, 4 runs (132 atoms): 293 to 1,083 s each on 16 vCPUs (AMD EPYC, Intel Xeon, Intel Xeon Platinum 8375C)."]}